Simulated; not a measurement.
{"subject": "Diffusion of Zn in place of Ru, with one Ru vacancy, along the Σ3 (111)[1-10] symmetric tilt boundary of RuAl (CsCl type)", "series": ["Vacancies, alone or with a guest, diffusing along the Σ3 (111)[1-10] symmetric tilt boundary of RuAl (CsCl type), in which the moving element changes", "Diffusion of Zn in place of Ru, with one Ru vacancy, along grain boundaries of RuAl (CsCl type), in which the boundary changes"], "method": "Plane-wave PAW r²SCAN, at a cutoff of 450 eV, with no spin–orbit coupling, zero-point energy, tunnelling or entropy. The periodic cell has 112 sites and one defect, 8.4 Å from its images. Its size is fixed, as are the atoms at its second boundary, 12.5 Å away. The perfect crystal's cell has 128 sites, and meshes that are about as dense. A learned potential proposed the defect's forms and the hops between them, some of several atoms at once, within about 4.5 Å of the boundary. An optimiser of ours then relaxed on r²SCAN's forces the forms that might be lowest, and the forms and saddles of the lowest routes, aiming at 0.03 eV/Å, on 6 k-points and with a Gaussian smearing of 0.25 eV. Those runs had no spin. It passed by those of the host's hops that the potential, corrected by the case's DFT results, put about 0.3 eV or more under their route's top. Hops in which atoms pass from site to site in a ring round the cell, or that take an antisite about half its width from the rest of the defect, were left out. Each relaxed hop was traced from end to end, in steps that move no atom by more than about 1 Å, so a short one may have no points but its ends and its top. No frequencies were calculated. Each energy is a single point on 39 k-points, with a search for lower electronic states, extrapolated from a smearing of 0.15 eV. There the program solves a few k-points and interpolates to the rest, and the search's trials take a coarser mesh. The other methods are such single points on r²SCAN's deciding structures, on 39 k-points, scaled to their own volume of RuAl: PBEsol (360 eV, lengths × 0.9975) and RPBE (360 eV, lengths × 1.0131). Lengths, charges and moments are r²SCAN's. A route is a chain of hops that carries Zn on without end, at least partly along the named direction, and its migration barrier is its highest point over that defect's lowest form. A guest and its vacancy or extra atom travel together, within about half the cell's width, so routes on which they part are left out. Of the host's atoms only Ru was sent from site to site, so forms and routes with antisites weren't sought, though any that turned up count. They could raise or lower the barrier. Each migration barrier counts from the lowest state in its own cell, so where the boundary binds the mover it can have a higher one than the crystal and still carry more.", "known_errors": "In random cases without a gap, a second search, twice as hard and on another potential, changed the easiest direction's value by 0.03 eV on average (2% of the mean value), and by over 0.1 eV in 4 of 32, and the other direction's by 0.02 eV on average (1% of the mean value), and by over 0.1 eV in 3 of 32. In tests, mostly of metals' grain boundaries, a new search in a cell of about twice the area changed the easiest direction's value by 0.15 eV on average (8% of the mean value), and by over 0.1 eV in 7 of 12, and the other direction's by 0.13 eV on average (6% of the mean value), and by over 0.1 eV in 3 of 11. One ordered boundary or interface at 0 K isn't a real one, which is more disordered and has many routes. ", "lab_check": "Too few measurements could be compared to pass or fail our migration barriers in conducting compounds. The mean error of r²SCAN was 1.56 eV for 3 loosely measured activation energies of guests in films of TiN (205% of their size, with all of ours too high). Such measurements disagree widely, and a film may have open gaps between its grains.", "clean_boundary": {"method": "r²SCAN", "crystal": "CsCl type", "sigma": 3, "disorientation_deg": 60.0, "energy_J_m2": 1.557, "excess_volume_A": 0.43, "roomiest_hole_radius_A": 2.08, "roomiest_hole_radius_in_the_bulk_A": 1.67, "repeat_in_coincidence_cells": 1, "found_by": "A search of 1,140 trials on interatomic potentials, ranked by the learned PET-MAD, varied the grains' slide, the boundary's number of atoms and its repeat, at the crystal's composition. r²SCAN relaxed the lowest candidates, and this is the lowest of those that ended soundly, or the simplest that ties with it."}, "in_the_perfect_crystal": [{"defect": "Zn in place of Ru, with one Ru vacancy", "searched": {"PET-MAD": {"starts": 20, "forms": 5, "paths": 9}, "r²SCAN": {"forms": 6, "paths": 5}}, "forms": [{"form": "A", "Zn": {"neighbours_A": {"Al": [2.69, 2.69, 2.69, 2.69, 2.69, 2.69, 2.69, 2.69], "Ru": [2.9, 2.9, 2.91, 2.91, 2.91, 2.91]}, "next_atom_beyond_those_A": 4.22, "Voronoi_volume_A3": 14.2, "from_the_nearest_Ru_site_A": 0.0, "Bader_charge_e": -0.32}, "emptiest_Ru_site_before_it_was_emptied": {"neighbours_A": {"Al": [2.58, 2.58, 2.58, 2.58, 2.58, 2.58, 2.58, 2.58], "Ru": [2.98, 2.98, 2.98, 2.98, 2.98, 2.98]}, "next_atom_beyond_those_A": 4.22, "Voronoi_volume_A3": 13.3}, "nearest_atom_to_that_site_now_A": 2.57, "Zn_to_that_A": 5.97, "over_the_lowest_form_eV": {"r²SCAN": 0.0}}, {"form": "B", "Zn": {"neighbours_A": {"Al": [2.65, 2.65, 2.65, 2.65, 2.74, 2.74, 2.74, 2.74], "Ru": [2.83, 2.88, 2.88, 2.88, 2.88]}, "next_atom_beyond_those_A": 4.15, "Voronoi_volume_A3": 14.5, "from_the_nearest_Ru_site_A": 0.1, "Bader_charge_e": -0.42}, "emptiest_Ru_site_before_it_was_emptied": {"neighbours_A": {"Al": [2.58, 2.58, 2.58, 2.58, 2.58, 2.58, 2.58, 2.58], "Ru": [2.98, 2.98, 2.98, 2.98, 2.98, 2.98]}, "next_atom_beyond_those_A": 4.22, "Voronoi_volume_A3": 13.3}, "nearest_atom_to_that_site_now_A": 2.6, "Zn_to_that_A": 3.08, "over_the_lowest_form_eV": {"r²SCAN": 0.0}}, {"form": "C", "Zn": {"neighbours_A": {"Al": [2.69, 2.69, 2.69, 2.69, 2.69, 2.69, 2.7, 2.7], "Ru": [2.89, 2.89, 2.91, 2.91, 2.92, 2.92]}, "next_atom_beyond_those_A": 4.21, "Voronoi_volume_A3": 14.2, "from_the_nearest_Ru_site_A": 0.01, "Bader_charge_e": -0.38}, "emptiest_Ru_site_before_it_was_emptied": {"neighbours_A": {"Al": [2.58, 2.58, 2.58, 2.58, 2.58, 2.58, 2.58, 2.58], "Ru": [2.98, 2.98, 2.98, 2.98, 2.98, 2.98]}, "next_atom_beyond_those_A": 4.22, "Voronoi_volume_A3": 13.3}, "nearest_atom_to_that_site_now_A": 2.55, "Zn_to_that_A": 4.21, "over_the_lowest_form_eV": {"r²SCAN": 0.14}}], "main_hops": [{"hop": 1, "between_forms": ["B", "B"], "atoms_that_move_A": [["Zn", 3.19]], "Zn_at_the_top": {"neighbours_A": {"Al": [2.42, 2.42, 2.42, 2.42]}, "next_atom_beyond_those_A": 3.27, "Voronoi_volume_A3": 18.4, "Bader_charge_e": -0.61}, "top_over_its_two_ends_eV": {"r²SCAN": [1.88, 1.88]}, "top_over_the_lowest_form_eV": {"r²SCAN": 1.88}}, {"hop": 2, "between_forms": ["one that isn't listed", "C"], "atoms_that_move_A": [["Ru", 2.96]], "Ru_at_the_top": {"neighbours_A": {"Al": [2.38, 2.38, 2.38, 2.38]}, "next_atom_beyond_those_A": 3.28, "Voronoi_volume_A3": 17.6, "Bader_charge_e": -1.58}, "top_over_the_lowest_form_eV": {"r²SCAN": 2.21}}, {"hop": 3, "between_forms": ["B", "C"], "atoms_that_move_A": [["Ru", 2.94]], "Ru_at_the_top": {"neighbours_A": {"Al": [2.37, 2.37, 2.39, 2.39]}, "next_atom_beyond_those_A": 3.24, "Voronoi_volume_A3": 17.7, "Bader_charge_e": -1.62}, "top_over_its_two_ends_eV": {"r²SCAN": [2.31, 2.17]}, "top_over_the_lowest_form_eV": {"r²SCAN": 2.31}}], "lowest_route_in_any_direction": {"hops_in_a_repeat": 9, "repeat_A": 2.98, "highest_hop": 3, "migration_barrier_eV": {"r²SCAN": 2.31, "PBEsol": 2.43, "RPBE": 2.17}}}], "at_the_boundary": [{"defect": "Zn in place of Ru, with one Ru vacancy", "searched": {"PET-MAD": {"starts": 50, "forms": 31, "paths": 69}, "r²SCAN": {"forms": 7, "paths": 5, "further_tops_looked_at": 6}}, "forms": [{"form": "A", "Zn": {"height_A": 1.2, "neighbours_A": {"Al": [2.57, 2.62, 2.62, 2.62, 2.85, 2.85, 2.85], "Ru": [2.74, 2.74, 2.74]}, "next_atom_beyond_those_A": 3.94, "Voronoi_volume_A3": 17.1, "from_the_nearest_Ru_site_A": 0.04, "Bader_charge_e": -0.45}, "emptiest_Ru_site_before_it_was_emptied": {"height_A": 1.16, "neighbours_A": {"Ru": [2.32, 2.83, 2.83, 2.83], "Al": [2.56, 2.56, 2.56, 2.6, 2.7, 2.7, 2.7]}, "next_atom_beyond_those_A": 3.96, "Voronoi_volume_A3": 13.6}, "nearest_atom_to_that_site_now_A": 2.36, "Zn_to_that_A": 2.36, "over_the_lowest_form_eV": {"r²SCAN": 0.0}}, {"form": "B", "Zn": {"height_A": 2.85, "neighbours_A": {"Al": [2.61, 2.65, 2.67, 2.67, 2.71, 2.71, 2.72, 2.88], "Ru": [2.79, 2.79, 2.81, 2.82, 2.82]}, "next_atom_beyond_those_A": 4.13, "Voronoi_volume_A3": 14.2, "from_the_nearest_Ru_site_A": 0.26, "Bader_charge_e": -0.28}, "emptiest_Ru_site_before_it_was_emptied": {"height_A": 1.16, "neighbours_A": {"Ru": [2.32, 2.83, 2.83, 2.83], "Al": [2.56, 2.56, 2.56, 2.6, 2.7, 2.7, 2.7]}, "next_atom_beyond_those_A": 3.96, "Voronoi_volume_A3": 13.6}, "nearest_atom_to_that_site_now_A": 1.7, "Zn_to_that_A": 3.04, "over_the_lowest_form_eV": {"r²SCAN": 0.41}}, {"form": "C", "Zn": {"height_A": 1.24, "neighbours_A": {"Ru": [2.42, 2.7, 2.7], "Al": [2.53, 2.57, 2.63, 2.63, 2.67, 2.67, 2.79]}, "next_atom_beyond_those_A": 3.93, "Voronoi_volume_A3": 14.1, "from_the_nearest_Ru_site_A": 0.14, "Bader_charge_e": -0.63}, "emptiest_Ru_site_before_it_was_emptied": {"height_A": 2.61, "neighbours_A": {"Al": [2.52, 2.52, 2.52, 2.61, 2.69, 2.69, 2.69, 2.76], "Ru": [2.83, 2.83, 2.83, 3.08, 3.08, 3.08]}, "next_atom_beyond_those_A": 4.22, "Voronoi_volume_A3": 13.5}, "nearest_atom_to_that_site_now_A": 2.45, "Zn_to_that_A": 2.89, "over_the_lowest_form_eV": {"r²SCAN": 1.01}}, {"form": "D", "Zn": {"height_A": 2.81, "neighbours_A": {"Al": [2.65, 2.65, 2.65, 2.7, 2.71, 2.72, 2.72, 2.83], "Ru": [2.85, 2.85, 2.87, 2.87, 2.89, 2.94]}, "next_atom_beyond_those_A": 4.2, "Voronoi_volume_A3": 14.1, "from_the_nearest_Ru_site_A": 0.21, "Bader_charge_e": -0.22}, "emptiest_Ru_site_before_it_was_emptied": {"height_A": 2.61, "neighbours_A": {"Al": [2.52, 2.52, 2.52, 2.61, 2.69, 2.69, 2.69, 2.76], "Ru": [2.83, 2.83, 2.83, 3.08, 3.08, 3.08]}, "next_atom_beyond_those_A": 4.22, "Voronoi_volume_A3": 13.5}, "nearest_atom_to_that_site_now_A": 2.36, "Zn_to_that_A": 6.87, "over_the_lowest_form_eV": {"r²SCAN": 1.17}}], "main_hops": [{"hop": 1, "between_forms": ["C", "B"], "atoms_that_move_A": [["Zn", 3.09]], "Zn_at_the_top": {"height_A": 1.8, "neighbours_A": {"Al": [2.36, 2.36, 2.44, 2.46], "Ru": [2.74]}, "next_atom_beyond_those_A": 3.21, "Voronoi_volume_A3": 17.1, "Bader_charge_e": -0.71}, "top_over_its_two_ends_eV": {"r²SCAN": [1.4, 1.99]}, "top_over_the_lowest_form_eV": {"r²SCAN": 2.41}}, {"hop": 2, "between_forms": ["B", "D"], "atoms_that_move_A": [["Ru", 2.89], ["Ru", 1.75]], "Ru_at_the_top": {"height_A": 1.74, "neighbours_A": {"Al": [2.35, 2.36, 2.44, 2.48], "Ru": [2.5]}, "next_atom_beyond_those_A": 3.05, "Voronoi_volume_A3": 16.5, "Bader_charge_e": -1.57}, "top_over_its_two_ends_eV": {"r²SCAN": [2.2, 1.45]}, "top_over_the_lowest_form_eV": {"r²SCAN": 2.62}}], "lowest_route_along_[1-10]": {"hops_in_a_repeat": 12, "repeat_A": {"[1-10]": 2.11, "[11-2]": 3.65}, "highest_hop": 2, "migration_barrier_eV": {"r²SCAN": 2.62, "RPBE": 2.47}}, "lowest_route_along_[11-2]": {"hops_in_a_repeat": 12, "repeat_A": {"[1-10]": 2.11, "[11-2]": 3.65}, "highest_hop": 2, "migration_barrier_eV": {"r²SCAN": 2.62, "RPBE": 2.47}}}], "result": {"in the perfect crystal": {"migration_barrier_eV": {"r²SCAN": 2.31, "PBEsol": 2.43, "RPBE": 2.17}}, "along [1-10]": {"migration_barrier_eV": {"r²SCAN": 2.62, "RPBE": 2.47}}, "along [11-2]": {"migration_barrier_eV": {"r²SCAN": 2.62, "RPBE": 2.47}}, "segregation_energy_eV_negative_if_bound": {"r²SCAN": -1.06, "PBEsol": -1.12, "RPBE": -0.99}, "easiest_top_over_the_lowest_state_in_the_perfect_crystal_eV": {"r²SCAN": 1.56}, "with_the_segregation_energy_counted": {"about": "That difference plus the segregation energy is the change in the activation energy of the flux that this defect carries, while it's dilute and in equilibrium with the perfect crystal. A strongly bound one soon fills its sites, and then gains less. Another defect may carry more.", "easiest_direction_less_the_perfect_crystal_eV": {"r²SCAN": -0.76}}, "log10_rates": {"about": "The common logarithm of (kT/h) exp(−E/kT), per second, with that migration barrier as E. The prefactor is assumed, and entropies and correlation are left out, so it may be off by a few powers of ten. It's for a defect that is already there.", "at_100_C": {"easiest direction": {"r²SCAN": -22.5, "PBEsol": -24.0, "RPBE": -20.5, "spread": 3.5}, "perfect crystal": {"r²SCAN": -18.3, "PBEsol": -19.9, "RPBE": -16.4, "spread": 3.5}}, "at_400_C": {"easiest direction": {"r²SCAN": -6.5, "PBEsol": -7.3, "RPBE": -5.3, "spread": 2.0}, "perfect crystal": {"r²SCAN": -4.1, "PBEsol": -5.0, "RPBE": -3.1, "spread": 1.9}}}}, "structures": {"of": "Zn in place of Ru, with one Ru vacancy, at the boundary, relaxed in r²SCAN", "cell_A": [[8.4373, 0.0, 0.0], [4.2186, 7.3069, 0.0], [0.0, 0.0, 24.9677]], "boundary_at_z_A": 12.48, "symbols": "Al Al Al Al Al Al Al Al Al Al Al Al Ru Ru Ru Ru Ru Ru Ru Ru Al Al Al Al Al Al Al Al Al Al Al Al Al Al Al Al Al Al Al Al Al Al Al Al Al Al Al Al Al Al Al Al Al Al Al Al Al Al Al Al Al Al Al Al Ru Ru Ru Ru Ru Ru Ru Ru Ru Ru Ru Ru Ru Ru Ru Ru Ru Ru Ru Ru Ru Ru Ru Ru Ru Ru Ru Ru Ru Ru Ru Ru Ru Ru Ru Ru Ru Ru Ru Ru Ru Ru Ru Ru Ru Ru Zn", "lowest_form_A": [[4.22, 1.22, 0.0], [2.11, 2.44, 1.96], [2.11, 2.44, 23.01], [6.33, 4.87, 0.0], [4.22, 6.09, 1.96], [4.22, 6.09, 23.01], [8.44, 1.22, 0.0], [6.33, 2.44, 1.96], [6.33, 2.44, 23.01], [10.55, 4.87, 0.0], [8.44, 6.09, 1.96], [8.44, 6.09, 23.01], [2.11, 0.0, 1.16], [2.11, 0.0, 23.81], [4.22, 3.65, 1.16], [4.22, 3.65, 23.81], [6.33, 0.0, 1.16], [6.33, 0.0, 23.81], [8.44, 3.65, 1.16], [8.44, 3.65, 23.81], [2.11, -0.0, 3.75], [4.22, 1.22, 5.37], [2.11, 2.43, 7.13], [2.11, 0.0, 8.72], [4.28, 1.25, 10.5], [2.11, 2.57, 12.53], [4.15, 1.18, 14.44], [2.11, 0.0, 16.08], [2.11, 2.43, 17.85], [4.22, 1.22, 19.6], [2.11, -0.0, 21.2], [4.22, 3.65, 3.76], [6.33, 4.87, 5.37], [4.22, 6.09, 7.13], [4.22, 3.66, 8.75], [6.33, 4.81, 10.5], [4.11, 6.03, 12.53], [6.33, 4.95, 14.44], [4.23, 3.65, 16.26], [4.22, 6.09, 17.85], [6.33, 4.87, 19.6], [4.22, 3.65, 21.22], [6.33, -0.0, 3.76], [8.43, 1.22, 5.37], [6.33, 2.44, 7.11], [6.33, 0.0, 8.75], [8.38, 1.25, 10.5], [6.33, 2.44, 12.43], [8.5, 1.18, 14.44], [6.33, 0.02, 16.26], [6.33, 2.44, 17.83], [8.44, 1.22, 19.6], [6.33, 0.0, 21.22], [8.44, 3.65, 3.76], [10.55, 4.87, 5.37], [8.44, 6.09, 7.13], [8.44, 3.66, 8.75], [10.55, 4.87, 10.54], [8.55, 6.03, 12.53], [10.55, 4.87, 14.47], [8.43, 3.65, 16.26], [8.43, 6.09, 17.85], [10.55, 4.87, 19.61], [8.43, 3.65, 21.22], [4.22, 1.22, 2.61], [2.11, 2.43, 4.49], [2.11, 0.0, 6.24], [4.21, 1.21, 8.0], [2.11, 2.38, 9.94], [2.11, 2.46, 15.1], [4.2, 1.21, 16.95], [2.11, 0.0, 18.68], [2.11, 2.43, 20.48], [4.22, 1.22, 22.35], [6.33, 4.87, 2.61], [4.22, 6.09, 4.49], [4.21, 3.66, 6.25], [6.33, 4.88, 8.0], [4.26, 6.12, 9.94], [4.23, 3.65, 11.35], [4.25, 3.64, 13.68], [4.2, 6.08, 15.1], [6.33, 4.89, 16.95], [4.22, 3.65, 18.73], [4.22, 6.09, 20.48], [6.33, 4.87, 22.35], [8.44, 1.22, 2.61], [6.33, 2.43, 4.49], [6.33, -0.01, 6.25], [8.45, 1.21, 8.0], [6.33, 2.44, 9.79], [6.33, 0.01, 11.35], [6.33, 0.04, 13.68], [6.33, 2.44, 15.07], [8.46, 1.21, 16.95], [6.33, 0.0, 18.73], [6.33, 2.44, 20.47], [8.44, 1.22, 22.35], [10.55, 4.87, 2.61], [8.44, 6.09, 4.49], [8.44, 3.66, 6.25], [10.55, 4.87, 8.02], [8.39, 6.12, 9.94], [8.43, 3.65, 11.35], [8.4, 3.64, 13.68], [8.46, 6.08, 15.1], [10.55, 4.87, 17.0], [8.44, 3.65, 18.73], [8.44, 6.09, 20.48], [10.55, 4.87, 22.35], [2.11, 0.0, 11.29]], "top_of_the_easiest_route_A": [[4.22, 1.22, 0.0], [2.11, 2.44, 1.96], [2.11, 2.44, 23.01], [6.33, 4.87, 0.0], [4.22, 6.09, 1.96], [4.22, 6.09, 23.01], [8.44, 1.22, 0.0], [6.33, 2.44, 1.96], [6.33, 2.44, 23.01], [10.55, 4.87, 0.0], [8.44, 6.09, 1.96], [8.44, 6.09, 23.01], [2.11, 0.0, 1.16], [2.11, 0.0, 23.81], [4.22, 3.65, 1.16], [4.22, 3.65, 23.81], [6.33, 0.0, 1.16], [6.33, 0.0, 23.81], [8.44, 3.65, 1.16], [8.44, 3.65, 23.81], [2.11, -0.01, 3.78], [4.21, 1.22, 5.39], [2.1, 2.44, 6.96], [2.1, -0.11, 8.91], [4.08, 1.05, 10.69], [2.11, 2.31, 12.5], [4.22, 1.2, 14.41], [2.23, 0.06, 16.25], [2.11, 2.43, 17.85], [4.22, 1.22, 19.61], [2.12, 0.0, 21.22], [4.22, 3.65, 3.76], [6.32, 4.87, 5.34], [4.2, 6.11, 7.12], [4.32, 3.69, 8.72], [6.3, 4.84, 10.56], [3.97, 5.88, 12.27], [6.47, 4.68, 14.38], [4.22, 3.63, 16.21], [4.23, 6.09, 17.91], [6.33, 4.87, 19.58], [4.22, 3.65, 21.21], [6.32, 0.0, 3.76], [8.44, 1.22, 5.39], [6.32, 2.41, 7.15], [6.32, -0.0, 8.77], [8.53, 1.05, 10.68], [6.33, 2.45, 12.53], [8.35, 1.44, 14.43], [6.29, 0.01, 16.24], [6.35, 2.45, 17.85], [8.44, 1.22, 19.59], [6.33, 0.0, 21.21], [8.42, 3.65, 3.75], [10.54, 4.87, 5.36], [8.45, 6.1, 7.14], [8.32, 3.71, 8.68], [10.53, 4.92, 10.54], [8.54, 6.03, 12.46], [10.58, 4.87, 14.43], [8.43, 3.66, 16.16], [8.43, 6.1, 17.84], [10.55, 4.87, 19.6], [8.44, 3.65, 21.2], [4.22, 1.21, 2.61], [2.11, 2.43, 4.46], [2.1, -0.0, 6.3], [4.13, 1.24, 8.11], [2.03, -0.24, 11.98], [2.12, 2.39, 15.11], [4.24, 1.24, 17.0], [2.11, -0.0, 18.73], [2.11, 2.44, 20.47], [4.22, 1.22, 22.35], [6.33, 4.87, 2.62], [4.21, 6.1, 4.5], [4.22, 3.65, 6.25], [6.32, 4.89, 7.96], [4.21, 6.04, 9.79], [4.1, 3.48, 11.27], [4.24, 3.73, 13.63], [5.2, 6.67, 14.22], [6.32, 4.91, 16.9], [4.21, 3.66, 18.71], [4.23, 6.09, 20.49], [6.33, 4.87, 22.36], [8.43, 1.21, 2.61], [6.32, 2.42, 4.5], [6.32, 0.01, 6.27], [8.52, 1.25, 8.11], [6.34, 2.39, 9.91], [6.29, 0.03, 11.36], [6.47, -0.05, 13.69], [6.27, 2.4, 15.19], [8.46, 1.19, 16.93], [6.33, -0.01, 18.72], [6.33, 2.44, 20.47], [8.44, 1.22, 22.35], [10.54, 4.87, 2.61], [8.44, 6.1, 4.5], [8.43, 3.65, 6.23], [10.54, 4.83, 8.02], [8.41, 6.04, 9.84], [8.53, 3.51, 11.2], [8.51, 3.67, 13.52], [8.41, 6.12, 15.08], [10.55, 4.88, 16.93], [8.44, 3.66, 18.69], [8.44, 6.08, 20.47], [10.55, 4.87, 22.36], [2.1, 2.47, 9.62]]}, "run_times": ["search for forms and paths on the learned potential PET-MAD (111 atoms): 881 s on 16 vCPUs (AMD EPYC).", "force constants on the learned potential PET-MAD, from which DFT's optimiser starts, 5 runs (111 atoms): 27 to 119 s each on 8 vCPUs (AMD EPYC, Intel Xeon).", "r²SCAN relaxations of forms, paths and saddles in the DFT code, 7 runs (111 atoms): 10 to 73 s each on one H100.", "search for forms and paths on the learned potential PET-MAD, 11 runs (111 to 127 atoms): 2 to 252 s each on 8 vCPUs (AMD EPYC, Intel Xeon).", "r²SCAN single point, with a search for lower electronic states, in the DFT code, 7 runs (111 to 112 atoms): 464 to 895 s each on 8 vCPUs (AMD EPYC, AMD EPYC 9755).", "PBEsol stresses of the perfect crystal, for its lattice, in the DFT code (2 atoms): 5 s on 16 vCPUs (AMD EPYC).", "PBEsol single point, with a search for lower electronic states, in the DFT code, 3 runs (111 to 112 atoms): 267 to 354 s each on 8 vCPUs (AMD EPYC, AMD EPYC 9755).", "RPBE stresses of the perfect crystal, for its lattice, in the DFT code (2 atoms): 5 s on 16 vCPUs (AMD EPYC).", "RPBE single point, with a search for lower electronic states, in the DFT code, 3 runs (111 to 112 atoms): 218 to 321 s each on 8 vCPUs (AMD EPYC, AMD EPYC 9755).", "r²SCAN relaxations of forms, paths and saddles in the DFT code, 10 runs (127 atoms): 148 to 738 s each on 8 vCPUs (AMD EPYC 9755).", "r²SCAN single point, with a search for lower electronic states, in the DFT code, 6 runs (127 atoms): 32 to 48 s each on one H100.", "PBEsol single point, with a search for lower electronic states, in the DFT code, 3 runs (127 atoms): 18 to 21 s each on one H100.", "RPBE single point, with a search for lower electronic states, in the DFT code, 3 runs (127 atoms): 19 s each on one H100.", "r²SCAN single point, with a search for lower electronic states, in the DFT code (128 atoms): 28 s on one H200.", "PBEsol single point, with a search for lower electronic states, in the DFT code (128 atoms): 17 s on one H200.", "RPBE single point, with a search for lower electronic states, in the DFT code (128 atoms): 17 s on one H200."]}